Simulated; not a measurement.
{"material": "F-43m ZnSe(110) on F-43m ScAuSn(110)", "family": "junctions of semiconductors and insulators", "design": {"substrate": "ScAuSn", "film": "ZnSe", "fit": 1}, "method": "One abrupt interface between two stoichiometric slabs in vacuum, at 0 K, with the film strained to the substrate. Indices are on the axes of each space group's standard setting. Each crystal was relaxed beforehand in r²SCAN+rVV10 in VASP. The learned potential PET-MAD ranked its faces and endings, and with D3 chose the arrangement, and but for magnetic metals and some other magnets set the film's thinning and inner displacements and each slab's far face, which DFT holds as they are. r²SCAN+rVV10 in our DFT code (PAW, 480 eV, dipole correction) relaxed up to 6 Å on each side of the interface, and the same atoms of each slab alone, for up to three pairs of endings. The values are those of the pair with the highest work of separation less the cost of its two cuts, which is the potential's less what the bare slabs gain in DFT. Band edges are those of the unstrained bulk crystals in HSE06, plus any spin–orbit shift from r²SCAN in VASP, lined up by the atoms' potentials in each slab's middle, and followed to the interface along any field there.", "check_against_measurements": {"summary": "The valence offsets were compared with published measurements on 103 pairs, whatever face was measured, and the conduction offsets on 40, many of them derived from measured gaps. They were 0.91 and 0.93 eV off (root mean square). Half of the valence offsets were within 0.38 eV, but 19 missed by over 1 eV, and the worst by 3.9 eV. Sorted afterwards, those with a face that is said to be made neutral by a partly filled plane, or with a warning of a field, did no better than predicting no change, and those with a gap of over 6 eV were about 1.2 eV off. The work and the dipole are unchecked. About a fifth of the library was added after this comparison: most of its magnets, ordered alloys and semimetals, every crystal of over 24 atoms, and those with Pr, Nd or a noble gas.", "properties": {"valence offset": {"bar": "missed, with a mean error in a change of 0.92 eV, against a bar of 0.35 and 1.76 for predicting no change", "least_change_taken_as_resolved": "0.95 eV"}, "conduction offset": {"bar": "missed, with a mean error in a change of 0.70 eV, against a bar of 0.35 and 1.42 for predicting no change", "least_change_taken_as_resolved": "0.95 eV"}}}, "known_limit": "Our DFT code often warns that a k-mesh, which is shifted off Γ, lacks the crystal's symmetry. For 107 bulk crystals with that warning, the HSE06 gaps were within 0.1 eV of VASP's. Its effect on the slabs is untested.", "warnings": ["Nothing tests how far the two crystals would react in time, or whether this interface could be grown. Other faces, endings or oxygen contents can give very different values."], "substrate": {"formula": "ScAuSn", "space_group": "F-43m", "lattice_lengths_A": [6.45, 6.45, 6.45], "face": "(110)", "cells_in_the_ending": 1, "outer_planes_before_relaxing": "ScAuSn, ScAuSn at 2.3 Å", "on_the_relaxed_bare_face": "each element's outermost atom lies at a depth of 0.0 Å for Sn, 0.3 Å for Sc and 0.3 Å for Au", "hse06_gap_eV": 0.16, "r2scan_rvv10_gap_without_spin_orbit_coupling_eV": 0.22, "spin_orbit_coupling_included": true, "bare_ionisation_energy_eV": 4.15, "bare_electron_affinity_eV": 3.99}, "film": {"formula": "ZnSe", "space_group": "F-43m", "lattice_lengths_A": [5.645, 5.645, 5.645], "face": "(110)", "cells_in_the_ending": 1, "outer_planes_before_relaxing": "ZnSe, ZnSe at 2.0 Å", "on_the_relaxed_bare_face": "each element's outermost atom lies at a depth of 0.0 Å for Se and 0.6 Å for Zn", "note": "The lattice lengths are the unstrained crystal's, and the bare levels the strained film's.", "hse06_gap_eV": 2.34, "r2scan_rvv10_gap_without_spin_orbit_coupling_eV": 1.87, "spin_orbit_coupling_included": true, "bare_ionisation_energy_eV": 6.15, "bare_electron_affinity_eV": 3.81}, "fit": "4 cells of ZnSe(110) on 3 of ScAuSn(110), with [1-10] along [1-1-2], in 88.2 Å² and 170 atoms; the film is strained by −1.0% and −1.0% in the plane and +0.9% along its normal", "values": {"valence_offset_eV": -1.81, "conduction_offset_eV": 0.37, "work_of_separation_J_per_m2": 1.13, "shortest_distance_across_A": 2.48, "interface_dipole_eV": 0.19, "alignment": "straddling (type I), with the lower conduction edge in ScAuSn and the higher valence edge in ScAuSn"}, "standard_errors": {}, "definitions": {"valence_offset_eV": "The film's valence edge less the substrate's.", "conduction_offset_eV": "The film's conduction edge less the substrate's.", "work_of_separation_J_per_m2": "The energy to part the interface into two relaxed slabs, with the film still strained.", "shortest_distance_across_A": "The shortest distance between an atom of the substrate and one of the film.", "interface_dipole_eV": "How far joining raises the film's levels against the substrate's, from where a common vacuum level puts them."}, "search": ["the learned potential PET-MAD, with D3's dispersion, relaxed 32 placings, and has a work of separation of 1.09 J/m² for this one", "ScAuSn ends, before relaxing and in one cell of its face, in ScAuSn, ScAuSn at 2.3 Å", "ZnSe ends, before relaxing and in one cell of its face, in ZnSe, ZnSe at 2.0 Å"], "other_endings": [], "bonding": "shortest distance across 2.48 Å (Zn–Au, the film's atom first); contacts within 1.17 times their covalent radii and 0.7 Å of both atoms' shortest: Zn–Au 2.3 per nm² at 2.48–2.59 Å, Se–Sc 4.5 per nm² at 2.67–3.27 Å, Zn–Sn 3.4 per nm² at 2.68–2.96 Å, Se–Sn 1.1 per nm² at 2.72 Å, Se–Au 2.3 per nm² at 2.76–2.91 Å, Zn–Sc 3.4 per nm² at 2.89–3.00 Å", "structure": {"cell_A": [[4.561, 6.45, 0.0], [-9.121, 6.45, 0.0], [0.0, 0.0, 56.0]], "symbols": "Sc Au Sn Sc Au Sn Sc Au Sn Sc Au Sn Sc Au Sn Sc Au Sn Sc Au Sn Sc Au Sn Sc Au Sn Sc Au Sn Sc Au Sn Sc Au Sn Sc Au Sn Sc Au Sn Sc Au Sn Sc Au Sn Sc Au Sn Sc Au Sn Sc Au Sn Sc Au Sn Sc Au Sn Sc Au Sn Sc Au Sn Sc Au Sn Sc Au Sn Sc Au Sn Sc Au Sn Sc Au Sn Sc Au Sn Sc Au Sn Zn Se Zn Se Zn Se Zn Se Zn Se Zn Se Zn Se Zn Se Zn Se Zn Se Zn Se Zn Se Zn Se Zn Se Zn Se Zn Se Zn Se Zn Se Zn Se Zn Se Zn Se Zn Se Zn Se Zn Se Zn Se Zn Se Zn Se Zn Se Zn Se Zn Se Zn Se Zn Se Zn Se Zn Se Zn Se Zn Se Zn Se Zn Se Zn Se Zn Se", "substrate_atoms": 90, "positions_from_the_learned_potential_A": [[-2.28, 9.73, 7.67], [-4.56, 11.41, 7.62], [-2.29, 6.58, 7.34], [-4.56, 6.45, 9.84], [-2.28, 8.03, 9.87], [-4.56, 9.65, 9.85], [-2.28, 9.67, 12.14], [-4.56, 11.29, 12.14], [-2.28, 6.45, 12.14], [-0.0, 6.45, 14.42], [-2.28, 8.06, 14.42], [-4.56, 9.67, 14.42], [-2.28, 9.67, 16.7], [-4.56, 4.84, 16.7], [-2.28, 6.45, 16.7], [-4.56, 6.45, 18.98], [-2.28, 8.06, 18.98], [-0.0, 9.67, 18.98], [-2.28, 9.67, 21.26], [-4.56, 11.29, 21.26], [-2.28, 6.45, 21.26], [-4.56, 6.45, 23.54], [-2.28, 8.06, 23.54], [-4.56, 9.67, 23.54], [-2.29, 9.67, 25.85], [-4.55, 11.27, 25.78], [-2.33, 6.44, 25.85], [-4.74, 6.39, 28.26], [-2.32, 8.09, 28.05], [-4.69, 9.69, 28.09], [2.28, 3.28, 7.67], [-0.0, 4.96, 7.62], [-6.85, 6.58, 7.34], [0.0, 0.0, 9.84], [-6.84, 8.03, 9.87], [-0.0, 3.2, 9.85], [2.28, 3.22, 12.14], [0.0, 4.84, 12.14], [-6.84, 6.45, 12.14], [-4.56, 6.45, 14.42], [-6.84, 8.06, 14.42], [0.0, 3.22, 14.42], [2.28, 3.22, 16.7], [-4.56, 11.29, 16.7], [-6.84, 6.45, 16.7], [0.0, 0.0, 18.98], [-6.84, 8.06, 18.98], [-4.56, 9.67, 18.98], [2.28, 3.22, 21.26], [0.0, 4.84, 21.26], [-6.84, 6.45, 21.26], [0.0, 0.0, 23.54], [-6.84, 8.06, 23.54], [0.0, 3.22, 23.54], [-6.82, 9.69, 25.76], [-0.0, 4.91, 25.81], [-6.84, 6.42, 25.77], [-4.52, 12.78, 28.1], [-6.88, 7.99, 28.0], [0.06, 3.14, 27.89], [-2.28, 3.28, 7.67], [-4.56, 4.96, 7.62], [2.28, 6.58, 7.34], [0.0, 6.45, 9.84], [2.28, 8.03, 9.87], [-0.0, 9.65, 9.85], [-2.28, 3.22, 12.14], [-4.56, 4.84, 12.14], [2.28, 6.45, 12.14], [4.56, 6.45, 14.42], [-2.28, 1.61, 14.42], [-4.56, 3.22, 14.42], [-2.28, 3.22, 16.7], [-0.0, 4.84, 16.7], [2.28, 6.45, 16.7], [0.0, 6.45, 18.98], [-2.28, 1.61, 18.98], [-0.0, 3.22, 18.98], [-2.28, 3.22, 21.26], [-4.56, 4.84, 21.26], [2.28, 6.45, 21.26], [0.0, 6.45, 23.54], [2.28, 8.06, 23.54], [-4.56, 3.22, 23.54], [-2.29, 3.25, 25.79], [-4.58, 4.82, 25.85], [2.32, 6.43, 25.8], [0.06, 6.5, 28.11], [-2.19, 1.62, 28.0], [-4.38, 3.21, 28.18], [1.59, 8.37, 48.01], [-2.76, 4.19, 48.66], [3.08, 4.9, 46.56], [3.06, 7.34, 46.45], [1.92, 8.14, 44.44], [-0.38, 7.35, 44.49], [3.07, 4.91, 42.46], [3.06, 7.34, 42.46], [1.93, 8.13, 40.44], [-0.36, 7.34, 40.44], [3.07, 4.91, 38.43], [3.06, 7.34, 38.43], [1.93, 8.13, 36.42], [-0.36, 7.34, 36.42], [3.03, 4.85, 34.42], [3.07, 7.29, 34.41], [2.05, 8.01, 32.34], [-0.32, 7.46, 32.28], [-5.84, 11.04, 30.15], [3.34, 7.11, 30.37], [-2.97, 11.6, 48.01], [-7.32, 7.42, 48.66], [-1.48, 8.13, 46.56], [-1.5, 10.56, 46.45], [-2.64, 11.37, 44.44], [-4.94, 10.57, 44.49], [-1.49, 8.13, 42.46], [-1.5, 10.56, 42.46], [-2.63, 11.36, 40.44], [-4.92, 10.56, 40.44], [-1.49, 8.13, 38.43], [-1.5, 10.56, 38.43], [-2.63, 11.36, 36.42], [-4.92, 10.56, 36.42], [-1.43, 8.13, 34.4], [-1.48, 10.55, 34.45], [-2.78, 11.46, 32.64], [-5.01, 10.49, 32.41], [-1.48, 8.6, 30.44], [-1.87, 10.99, 30.51], [-0.69, 5.15, 48.01], [-0.48, 7.42, 48.66], [0.8, 1.68, 46.56], [0.78, 4.11, 46.45], [-0.36, 4.92, 44.44], [-2.66, 4.12, 44.49], [0.79, 1.68, 42.46], [0.78, 4.11, 42.46], [-0.35, 4.91, 40.44], [-2.64, 4.11, 40.44], [0.79, 1.68, 38.43], [0.78, 4.11, 38.43], [-0.35, 4.91, 36.42], [-2.64, 4.11, 36.42], [0.72, 1.8, 34.52], [0.69, 4.21, 34.31], [-0.43, 5.01, 32.25], [-2.61, 3.98, 32.35], [-7.68, 7.61, 30.31], [0.66, 4.66, 30.02], [-5.25, 8.37, 48.01], [-5.04, 10.64, 48.66], [-3.76, 4.9, 46.56], [-3.78, 7.34, 46.45], [-4.92, 8.14, 44.44], [-7.22, 7.35, 44.49], [-3.77, 4.91, 42.46], [-3.78, 7.34, 42.46], [-4.91, 8.13, 40.44], [-7.21, 7.34, 40.44], [-3.77, 4.91, 38.43], [-3.78, 7.34, 38.43], [-4.91, 8.13, 36.42], [-7.21, 7.34, 36.42], [-3.73, 4.86, 34.39], [-3.7, 7.29, 34.44], [-4.83, 8.07, 32.47], [-7.16, 7.42, 32.62], [-3.96, 4.59, 30.45], [-3.59, 7.08, 30.54]], "relaxed_positions_A": [[-2.28, 9.73, 7.67], [-4.56, 11.41, 7.62], [-2.29, 6.58, 7.34], [-4.56, 6.45, 9.84], [-2.28, 8.03, 9.87], [-4.56, 9.65, 9.85], [-2.28, 9.67, 12.14], [-4.56, 11.29, 12.14], [-2.28, 6.45, 12.14], [0.0, 6.45, 14.42], [-2.28, 8.06, 14.42], [-4.56, 9.67, 14.42], [-2.28, 9.67, 16.7], [-4.56, 4.84, 16.7], [-2.28, 6.45, 16.7], [-4.56, 6.45, 18.98], [-2.28, 8.06, 18.98], [0.0, 9.67, 18.98], [-2.28, 9.67, 21.26], [-4.56, 11.29, 21.26], [-2.28, 6.45, 21.26], [-4.56, 6.45, 23.54], [-2.28, 8.06, 23.54], [-4.56, 9.67, 23.54], [-2.31, 9.66, 25.87], [-4.55, 11.27, 25.78], [-2.32, 6.43, 25.86], [-4.78, 6.4, 28.28], [-2.33, 8.09, 28.06], [-4.69, 9.7, 28.11], [2.28, 3.28, 7.67], [-0.0, 4.96, 7.62], [-6.85, 6.58, 7.34], [0.0, 0.0, 9.84], [-6.84, 8.03, 9.87], [-0.0, 3.2, 9.85], [2.28, 3.22, 12.14], [0.0, 4.84, 12.14], [-6.84, 6.45, 12.14], [-4.56, 6.45, 14.42], [-6.84, 8.06, 14.42], [0.0, 3.22, 14.42], [2.28, 3.22, 16.7], [-4.56, 11.29, 16.7], [-6.84, 6.45, 16.7], [0.0, 0.0, 18.98], [-6.84, 8.06, 18.98], [-4.56, 9.67, 18.98], [2.28, 3.22, 21.26], [0.0, 4.84, 21.26], [-6.84, 6.45, 21.26], [0.0, 0.0, 23.54], [-6.84, 8.06, 23.54], [0.0, 3.22, 23.54], [-6.82, 9.69, 25.76], [-0.01, 4.89, 25.81], [-6.85, 6.42, 25.78], [-4.52, 12.8, 28.1], [-6.88, 8.01, 27.98], [0.04, 3.12, 27.89], [-2.28, 3.28, 7.67], [-4.56, 4.96, 7.62], [2.28, 6.58, 7.34], [0.0, 6.45, 9.84], [2.28, 8.03, 9.87], [-0.0, 9.65, 9.85], [-2.28, 3.22, 12.14], [-4.56, 4.84, 12.14], [2.28, 6.45, 12.14], [4.56, 6.45, 14.42], [-2.28, 1.61, 14.42], [-4.56, 3.22, 14.42], [-2.28, 3.22, 16.7], [0.0, 4.84, 16.7], [2.28, 6.45, 16.7], [0.0, 6.45, 18.98], [-2.28, 1.61, 18.98], [0.0, 3.22, 18.98], [-2.28, 3.22, 21.26], [-4.56, 4.84, 21.26], [2.28, 6.45, 21.26], [0.0, 6.45, 23.54], [2.28, 8.06, 23.54], [-4.56, 3.22, 23.54], [-2.29, 3.23, 25.79], [-4.59, 4.82, 25.85], [2.31, 6.41, 25.78], [0.05, 6.49, 28.09], [-2.2, 1.58, 27.97], [-4.34, 3.23, 28.19], [1.61, 8.4, 48.02], [-2.74, 4.21, 48.66], [3.1, 4.93, 46.57], [3.08, 7.36, 46.45], [1.94, 8.17, 44.44], [-0.36, 7.37, 44.49], [3.09, 4.93, 42.46], [3.08, 7.36, 42.46], [1.95, 8.16, 40.45], [-0.35, 7.36, 40.45], [3.09, 4.93, 38.44], [3.08, 7.36, 38.44], [1.95, 8.16, 36.42], [-0.35, 7.36, 36.42], [3.03, 4.87, 34.42], [3.09, 7.31, 34.43], [2.08, 8.01, 32.35], [-0.3, 7.49, 32.29], [-5.83, 11.06, 30.16], [3.36, 7.13, 30.38], [-2.95, 11.62, 48.02], [-7.3, 7.44, 48.66], [-1.46, 8.15, 46.57], [-1.48, 10.58, 46.45], [-2.62, 11.39, 44.44], [-4.92, 10.6, 44.49], [-1.47, 8.16, 42.46], [-1.49, 10.59, 42.46], [-2.61, 11.38, 40.45], [-4.91, 10.59, 40.45], [-1.47, 8.16, 38.44], [-1.49, 10.59, 38.44], [-2.61, 11.38, 36.42], [-4.91, 10.59, 36.42], [-1.41, 8.15, 34.38], [-1.47, 10.58, 34.45], [-2.77, 11.52, 32.63], [-4.98, 10.51, 32.42], [-1.45, 8.68, 30.42], [-1.86, 11.08, 30.49], [-0.67, 5.17, 48.02], [-0.46, 7.44, 48.66], [0.82, 1.7, 46.57], [0.8, 4.14, 46.45], [-0.34, 4.94, 44.44], [-2.64, 4.15, 44.49], [0.81, 1.71, 42.46], [0.79, 4.14, 42.46], [-0.33, 4.93, 40.45], [-2.63, 4.14, 40.45], [0.81, 1.71, 38.44], [0.79, 4.14, 38.44], [-0.33, 4.93, 36.42], [-2.63, 4.14, 36.42], [0.74, 1.84, 34.5], [0.69, 4.25, 34.32], [-0.43, 5.05, 32.21], [-2.6, 4.0, 32.37], [-7.67, 7.59, 30.29], [0.67, 4.69, 30.01], [-5.23, 8.4, 48.02], [-5.02, 10.66, 48.66], [-3.74, 4.93, 46.57], [-3.76, 7.36, 46.45], [-4.9, 8.17, 44.44], [-7.2, 7.37, 44.49], [-3.75, 4.93, 42.46], [-3.77, 7.36, 42.46], [-4.89, 8.16, 40.45], [-7.19, 7.36, 40.45], [-3.75, 4.93, 38.44], [-3.77, 7.36, 38.44], [-4.89, 8.16, 36.42], [-7.19, 7.36, 36.42], [-3.72, 4.88, 34.37], [-3.68, 7.31, 34.45], [-4.78, 8.09, 32.43], [-7.13, 7.49, 32.61], [-3.93, 4.6, 30.45], [-3.52, 7.1, 30.53]], "largest_force_eV_per_A": 0.019}, "run_times": ["structure search with the learned potential PET-MAD and D3 (170 atoms): 181 s on 16 vCPUs (Intel Xeon).", "r²SCAN+rVV10 potentials and edges of a bulk crystal in our DFT code, 2 runs (2 to 3 atoms): 4 to 5 s each on 16 vCPUs (AMD EPYC, Intel Xeon).", "HSE06 band edges of a bulk crystal in our DFT code, 2 runs (2 to 3 atoms): 6 to 10 s each on 16 vCPUs (AMD EPYC).", "r²SCAN+rVV10 relaxation of a slab in our DFT code, 3 runs (80 to 170 atoms): 59 to 465 s each on 16 vCPUs (AMD EPYC, Intel Xeon).", "r²SCAN+rVV10 single point of a slab in our DFT code, 3 runs (80 to 170 atoms): 36 to 335 s each on 16 vCPUs (AMD EPYC)."]}